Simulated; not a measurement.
{"formula": "LiPaBr6", "space_group": "C2", "property": "effective masses", "method": {"name": "r²SCAN+rVV10 without spin–orbit coupling or phonons, as the bare bands' conductivity masses, averaged over each edge's carriers at 300 K", "program": "The DFT code and BoltzTraP2 26.3.1"}, "notes": ["A carrier's mass is the harmonic mean over directions.", "The distance to the next band is the least at one k-point, among the states within 0.1 eV of the edge.", "A density-of-states mass gives the effective density of states at 300 K, and can lie under the conductivity mass where a band isn't parabolic.", "Values are capped at 50 mₑ. A heavier mass is only rough, and the interpolation's noise can make it far too light.", "In reality an actinide's 5f bands are much changed by spin–orbit coupling and by correlation, which are left out, so the figures for any edge that is made of them are only a rough guide.", "Coordinates of k are in the reciprocal axes of the conventional cell.", "The remaining notes are on the crystal's structure and ground state.", "Few compounds of Pa have been made, so a missing competing phase is likelier than usual.", "Where empty 5f levels set the gap, that in r²SCAN+rVV10 can be far narrower than a hybrid functional's, and we haven't tested it against measurement.", "With spin–orbit coupling a gap in r²SCAN+rVV10 is usually too narrow, so it needn't be nearer the real one than the gap without."], "caution": "Some of these results are doubtful; see the notes after them.", "values": {"electron_mass_mₑ": "over 50", "electron_masses_by_direction_mₑ": {"along b": "over 50", "at 6° from a": "over 50", "at 6° from the normal to the ab plane": "over 50"}, "electron_density_of_states_mass_mₑ": 37, "effective_density_of_conduction_states_at_300_K_per_cm3": 5.7e+21, "conduction_bottom_at": "zone-boundary point k = (0, 1, 0.5)", "distance_to_the_next_conduction_band_eV": 0.17, "hole_mass_mₑ": 1.7, "hole_masses_by_direction_mₑ": {"along b": 1.1, "at 10° from [101]": 1.4, "at 10° from [10−1]": 14}, "hole_density_of_states_mass_mₑ": 2.7, "effective_density_of_valence_states_at_300_K_per_cm3": 1.1e+20, "valence_top_at": "zone-boundary point k = (0, 1, 0)", "distance_to_the_next_valence_band_eV": 0.14}, "structure": {"cell": {"a": 6.79, "b": 11.656, "c": 6.761, "beta": 110.17}, "sites": [["Li", "2a", 0, 0, 0], ["Pa", "2b", 0, 0.1599, 0.5], ["Br", "4c", 0.2376, 0.9941, 0.7563], ["Br", "4c", 0.2457, 0.3214, 0.7505], ["Br", "4c", 0.2478, 0.1545, 0.2599]], "relaxed_in": "r²SCAN+rVV10", "starting_structure": "a guess, made by putting other elements into another crystal's structure, and relaxing or resizing it with learned potentials"}, "ground_state": {"method": "r²SCAN+rVV10", "program": "dft", "energy_above_hull_meV_per_atom": 0, "magnetic_order": "none"}, "notes_on_the_results": {"notes": ["The conduction band comes within 0.02 eV of its bottom at the zone-boundary point k = (0, 1, 0) too.", "Electrons, whose edge lies at the zone-boundary point k = (0, 1, 0.5): 440 mₑ along b, 450 at 6° from a and 2200 at 6° from the normal to the ab plane, with a harmonic mean of 610. Their band comes within 0.02 eV of that edge at the zone-boundary point k = (0, 1, 0), where the gap counts as direct. Their density-of-states mass, with all bands and valleys, is 37.2 mₑ. At the edge's own wavevector, the next band lies 0.26 eV higher. Among the states within 0.1 eV of the edge, that vertical distance falls to about 0.17 eV.", "The remaining notes are on the crystal's structure and ground state.", "The crystal's relaxation moved far from the starting structure.", "The crystal's strongest bonds, judged by their lengths, formed chains before its relaxation, and now form a three-dimensional network."], "on_the_method": {"known_error": "We have no test on bands as narrow as its electrons', whose masses depend strongly on the functional, and whose real carriers often hop as small polarons."}}, "run_times": {"this_property": ["r²SCAN+rVV10 single point with band energies, 5 runs (8 atoms, 32 k-points): from 5 s (bands at 68 k-points) to 22 s (bands at 320 k-points) on 16 vCPUs, summing to 75 s.", "BoltzTraP2, band interpolation and Boltzmann transport (8 atoms, 7 bands, 493 irreducible k-points): 12 s on 4 vCPUs (AMD EPYC).", "Together these used 21 vCPU-minutes."]}}